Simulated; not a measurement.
{"series": "A film of a monoclinic (P2₁/c) fluorite-type crystal (001), 8 cation planes thick, at the polar bulk's lattice, between Pt(110) electrodes", "what_changes": "the film", "about": "These values are gathered from the members' own records, and the series may have further members that aren't given here. A pair of members is compared in the methods that have both. The methods disagree on it if two put it in opposite orders, each by more than any stated margin, and it's otherwise too close to tell if one is within that margin. Signs are counted likewise. A percentage is null where the mean size is within the margin. Agreement between methods doesn't show that they're right.", "quantities": [{"quantity": "the mean of the two faces' electron barriers, with HSE06's band edges, in eV", "methods_and_checks": ["Each is a shorted, periodic stack at 0 K, relaxed in r²SCAN+rVV10 in VASP from one domain, with interfaces that the learned potential PET-MAD proposed. The other methods are single points on that structure. The electrodes are strained onto the film, by amounts and in cells that can differ between members. An alloy is one ordered arrangement. A stack with an electrode of pure Fe, Co or Ni has collinear spin, and any other has no spin, even if it's magnetic. A barrier is the distance from the Fermi level to the film's band edge, extrapolated to its outermost cations along the straight line of the electrostatic potential at its middle's atoms, whose slope is the field. In a polar (001) fluorite that line is fitted with a tail from each face, which falls to 31% a plane, so its field is the one that the middle would have without the faces' distortions. The values with HSE06's edges are r²SCAN+rVV10's, moved by HSE06's shift of the edge in the film's bulk, so for one bulk their changes are r²SCAN+rVV10's own. These ideal interfaces miss our marks against measured ones, which are rough, oxidised and full of defects. Our 52 barriers with HSE06's edges are a mean of 0.6 eV (28%) off, counting three that we couldn't calculate as wholly wrong, and their changes between electrodes 0.47 eV (94%), with 71% of signs right. In GaN the Fermi level always came out too near the valence band, by up to 1.2 eV. In our own tests, HSE06 in the whole stack differed from its edges alone by a mean of 0.15 eV, and by up to 0.7 (25%). An electrode twice as thick moved two stacks' barriers by up to 0.07 eV (3%), and Quantum ESPRESSO matched VASP's PBEsol barriers to a mean of 0.01 eV (under 1%). Faces of nearly the same energy can have very different barriers, and the search can miss a lower one. Between HfO₂, Hf₀.₅Zr₀.₅O₂ and ZrO₂ on one electrode, beyond the usual shift between those films, 30% of the barriers differed by over 0.25 eV (14% of their mean), and the worst by 2.5 eV, which can reverse the change on switching. So such a difference may come from the face that was found, and not from the film or electrode."], "members": [{"member": "HfO₂", "note": "Its cell has 79 Å², with an electrode strained by up to 6%. It has doubts on a distorted electrode.", "HSE06's edges on r²SCAN+rVV10's line-up": 2.64}, {"member": "Hf₀.₅Zr₀.₅O₂", "note": "Its cell has 79 Å², with an electrode strained by up to 6%. It has doubts on a distorted electrode.", "HSE06's edges on r²SCAN+rVV10's line-up": 2.35}, {"member": "ZrO₂", "note": "Its cell has 80 Å², with an electrode strained by up to 5%. The film is reconstructed at a face, which can move a barrier by several tenths of an eV. It has doubts on a distorted electrode.", "HSE06's edges on r²SCAN+rVV10's line-up": 2.12}]}, {"quantity": "the mean of the two faces' electron barriers, in eV", "methods_and_checks": ["Each is a shorted, periodic stack at 0 K, relaxed in r²SCAN+rVV10 in VASP from one domain, with interfaces that the learned potential PET-MAD proposed. The other methods are single points on that structure. The electrodes are strained onto the film, by amounts and in cells that can differ between members. An alloy is one ordered arrangement. A stack with an electrode of pure Fe, Co or Ni has collinear spin, and any other has no spin, even if it's magnetic. A barrier is the distance from the Fermi level to the film's band edge, extrapolated to its outermost cations along the straight line of the electrostatic potential at its middle's atoms, whose slope is the field. In a polar (001) fluorite that line is fitted with a tail from each face, which falls to 31% a plane, so its field is the one that the middle would have without the faces' distortions. These ideal interfaces miss our marks against measured ones, which are rough, oxidised and full of defects. Our 52 barriers with HSE06's edges are a mean of 0.6 eV (28%) off, counting three that we couldn't calculate as wholly wrong, and their changes between electrodes 0.47 eV (94%), with 71% of signs right. In GaN the Fermi level always came out too near the valence band, by up to 1.2 eV. In our own tests, HSE06 in the whole stack differed from its edges alone by a mean of 0.15 eV, and by up to 0.7 (25%). An electrode twice as thick moved two stacks' barriers by up to 0.07 eV (3%), and Quantum ESPRESSO matched VASP's PBEsol barriers to a mean of 0.01 eV (under 1%). Faces of nearly the same energy can have very different barriers, and the search can miss a lower one. Between HfO₂, Hf₀.₅Zr₀.₅O₂ and ZrO₂ on one electrode, beyond the usual shift between those films, 30% of the barriers differed by over 0.25 eV (14% of their mean), and the worst by 2.5 eV, which can reverse the change on switching. So such a difference may come from the face that was found, and not from the film or electrode."], "members": [{"member": "HfO₂", "note": "Its cell has 79 Å², with an electrode strained by up to 6%. It has doubts on a distorted electrode.", "r²SCAN+rVV10": 2.24, "PBEsol": 1.93, "LDA": 1.85, "RPBE": 2.06, "TASK": 2.8}, {"member": "Hf₀.₅Zr₀.₅O₂", "note": "Its cell has 79 Å², with an electrode strained by up to 6%. It has doubts on a distorted electrode.", "r²SCAN+rVV10": 1.96, "PBEsol": 1.67, "LDA": 1.62, "RPBE": 1.76, "TASK": 2.44}, {"member": "ZrO₂", "note": "Its cell has 80 Å², with an electrode strained by up to 5%. The film is reconstructed at a face, which can move a barrier by several tenths of an eV. It has doubts on a distorted electrode.", "r²SCAN+rVV10": 1.73, "PBEsol": 1.48, "LDA": 1.43, "RPBE": 1.55, "TASK": 2.16}], "agreement": {"margin": 0.05, "all methods": {"on_each_member's_sign": {"agree": 3, "disagree": 0}, "on_each_pair's_order": {"agree": 3, "disagree": 0}}, "PBEsol against r²SCAN+rVV10": {"on_each_member's_sign": {"agree": 3, "disagree": 0}, "on_each_pair's_order": {"agree": 3, "disagree": 0}, "mean_difference": -0.283, "mean_absolute_difference_as_percent_of_the_mean_size": 14.3, "mean_absolute_difference_in_changes_between_members_as_percent_of_their_mean_size": 11.8}, "LDA against r²SCAN+rVV10": {"on_each_member's_sign": {"agree": 3, "disagree": 0}, "on_each_pair's_order": {"agree": 3, "disagree": 0}, "mean_difference": -0.343, "mean_absolute_difference_as_percent_of_the_mean_size": 17.4, "mean_absolute_difference_in_changes_between_members_as_percent_of_their_mean_size": 17.6}, "RPBE against r²SCAN+rVV10": {"on_each_member's_sign": {"agree": 3, "disagree": 0}, "on_each_pair's_order": {"agree": 3, "disagree": 0}, "mean_difference": -0.187, "mean_absolute_difference_as_percent_of_the_mean_size": 9.4, "mean_absolute_difference_in_changes_between_members_as_percent_of_their_mean_size": 3.9}, "TASK against r²SCAN+rVV10": {"on_each_member's_sign": {"agree": 3, "disagree": 0}, "on_each_pair's_order": {"agree": 3, "disagree": 0}, "mean_difference": 0.49, "mean_absolute_difference_as_percent_of_the_mean_size": 24.8, "mean_absolute_difference_in_changes_between_members_as_percent_of_their_mean_size": 25.5}}}, {"quantity": "the energy over the polar capacitor's, in meV per formula unit", "methods_and_checks": ["Each is a shorted, periodic stack at 0 K, relaxed in r²SCAN+rVV10 in VASP from one domain, with interfaces that the learned potential PET-MAD proposed. The other methods are single points on that structure. The electrodes are strained onto the film, by amounts and in cells that can differ between members. An alloy is one ordered arrangement. A stack with an electrode of pure Fe, Co or Ni has collinear spin, and any other has no spin, even if it's magnetic. These energies have no measured values to be checked against. Faces of nearly the same energy can have very different barriers, and the search can miss a lower one. Between HfO₂, Hf₀.₅Zr₀.₅O₂ and ZrO₂ on one electrode, beyond the usual shift between those films, 30% of the barriers differed by over 0.25 eV (14% of their mean), and the worst by 2.5 eV, which can reverse the change on switching. So such a difference may come from the face that was found, and not from the film or electrode."], "members": [{"member": "HfO₂", "note": "Its cell has 79 Å², with an electrode strained by up to 6%. It has doubts on a distorted electrode.", "r²SCAN+rVV10": -28.98, "PBEsol": -42.54, "LDA": -27.99, "RPBE": -96.72}, {"member": "Hf₀.₅Zr₀.₅O₂", "note": "Its cell has 79 Å², with an electrode strained by up to 6%. It has doubts on a distorted electrode.", "r²SCAN+rVV10": -22.07, "PBEsol": -39.64, "LDA": -26.41, "RPBE": -85.94}, {"member": "ZrO₂", "note": "Its cell has 80 Å², with an electrode strained by up to 5%. The film is reconstructed at a face, which can move a barrier by several tenths of an eV. It has doubts on a distorted electrode.", "r²SCAN+rVV10": -14.4, "PBEsol": -31.14, "LDA": -14.95, "RPBE": -85.53}], "agreement": {"margin": 3.0, "all methods": {"on_each_member's_sign": {"agree": 3, "disagree": 0}, "on_each_pair's_order": {"agree": 1, "disagree": 0, "too_close_to_tell": 2}}, "PBEsol against r²SCAN+rVV10": {"on_each_member's_sign": {"agree": 3, "disagree": 0}, "on_each_pair's_order": {"agree": 2, "disagree": 0, "too_close_to_tell": 1}, "mean_difference": -16.0, "mean_absolute_difference_as_percent_of_the_mean_size": 73.1, "mean_absolute_difference_in_changes_between_members_as_percent_of_their_mean_size": 27.5}, "LDA against r²SCAN+rVV10": {"on_each_member's_sign": {"agree": 3, "disagree": 0}, "on_each_pair's_order": {"agree": 2, "disagree": 0, "too_close_to_tell": 1}, "mean_difference": -1.3, "mean_absolute_difference_as_percent_of_the_mean_size": 9.0, "mean_absolute_difference_in_changes_between_members_as_percent_of_their_mean_size": 36.6}, "RPBE against r²SCAN+rVV10": {"on_each_member's_sign": {"agree": 3, "disagree": 0}, "on_each_pair's_order": {"agree": 2, "disagree": 0, "too_close_to_tell": 1}, "mean_difference": -67.6, "mean_absolute_difference_as_percent_of_the_mean_size": 309.8, "mean_absolute_difference_in_changes_between_members_as_percent_of_their_mean_size": 49.8}}}]}